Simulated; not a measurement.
{"formula": "Mg2Ir3PtSi4", "space_group": "P-4m2", "property": "orbital make-up of the electronic states", "method": {"name": "r²SCAN, with Löwdin's projections of the states", "program": "our DFT code", "known_error": "In our tests on 61 crystals, our DFT code and VASP agreed within 0.05 eV on a centre and 1 point on a share nine times in ten, but another choice of orbitals often changes a share by 10 to 60% of itself, and typically moves a centre by 0.1 eV, or by 0.3 for an early metal's d and 0.7 for a metal's p."}, "notes": ["Our DFT code projects the states on free atoms' orbitals, made orthogonal by Löwdin's method, and our own script averages over energy, so counts and shares are approximate.", "A shell's centre is the mean energy of the middle 80% of its filled states, over all its element's atoms, and its marks are the means around their 10% and 90% points. Its count includes its share of the bonds, so a formally empty shell has one too.", "Energies are from the Fermi level, and states are counted down to −12 eV, or −17 for Si 3p. A shell may have gaps between its marks, so its centre is a mean and needn't be a level. Weight in a distant band can pull a mark far out, and the centre too.", "Densities of states are of both spins, and are converged to about 5%, except beside narrow peaks and in dips. Those at the Fermi level are averaged over about 0.1 eV, so beside a steep edge they take in its tail.", "The rest of the states lies in shells that aren't named, such as most elements' outer s, or in no orbital, as between the atoms. Most metals' empty p shells aren't projected on, so their neighbours' counts and shares take in part of that weight.", "These states are calculated without spin–orbit coupling, which would split Ir 5d and Pt 5d."], "values": {"filled_shells": {"Pt 5d": {"electrons_per_atom": 9.0, "centre_eV": -5.02, "lower_mark_eV": -7.5, "upper_mark_eV": -2.5}, "Ir 5d": {"electrons_per_atom": 8.2, "centre_eV": -3.85, "lower_mark_eV": -6.6, "upper_mark_eV": -1.8}, "Si 3p": {"electrons_per_atom": 2.9, "centre_eV": -4.93, "lower_mark_eV": -8.2, "upper_mark_eV": -1.2}}, "states_at_the_fermi_level_per_eV_per_atom": 0.34, "mean_states_per_eV_per_atom_in_ranges_from_the_fermi_level": {"−1.5 to 0 eV": 0.29, "−0.3 to 0 eV": 0.34, "0 to 0.3 eV": 0.31, "0 to 1.5 eV": 0.38}, "shares_at_the_fermi_level_percent": {"Si 3p": 40, "Ir 5d": 33, "Pt 5d": 5, "the rest": 22}, "states_at_the_fermi_level_per_eV_per_atom_of_its_element": {"Pt 5d": 0.18, "Ir 5d": 0.38, "Si 3p": 0.34}}, "structure": {"cell": {"a": 3.907, "c": 10.349}, "sites": [["Mg", "2g", 0, 0.5, 0.2537], ["Pt", "1a", 0, 0, 0], ["Ir", "1b", 0.5, 0.5, 0], ["Ir", "2g", 0, 0.5, 0.6367], ["Si", "1c", 0.5, 0.5, 0.5], ["Si", "1d", 0, 0, 0.5], ["Si", "2g", 0, 0.5, 0.8637]], "relaxed_in": "r²SCAN", "starting_structure": "a guess, made by putting other elements into a known structure and scaling its cell"}, "ground_state": {"method": "r²SCAN", "program": "our DFT code", "energy_above_hull_meV_per_atom": 67, "magnetic_order": "none"}, "notes_on_the_results": {"notes": ["Within 1.5 eV of the Fermi level the density of states, per eV and atom and averaged over about 0.1 eV, is highest (0.46) at +0.70 eV. Within 1.5 eV of the Fermi level it is lowest (0.20) at −0.50 eV."]}, "run_times": {"this_property": ["Our DFT code, r²SCAN single point with density of states (10 atoms, 324 k-points, 2,023-point k-mesh for the density of states): 23 s on 16 vCPUs (AMD EPYC)."]}}